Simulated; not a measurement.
{"series": "Adsorption of NHx on AlN(10-10), with one F on each top Al and one H on each top N", "what_changes": "the number of H", "about": "These values are gathered from the members' own records, and the series may have further members that aren't given here. A pair of members is compared in the methods that have both. The methods disagree on it if two put it in opposite orders, each by more than any stated margin, and it's otherwise too close to tell if one is within that margin. Signs are counted likewise. A percentage is null where the mean size is within the margin. Agreement between methods doesn't show that they're right.", "quantities": [{"quantity": "adsorption energy, in eV", "methods_and_checks": ["Plane-wave PAW DFT, with one adsorbate in a periodic slab's cell. A learned potential proposed the poses, r²SCAN+rVV10 relaxed the best, and the other functionals took its lowest structure, which they relaxed again on metals and left as it was elsewhere, so another form may be lower in them. Each value is for the lowest structure found in which the adsorbate stays whole, counted from the clean slab and the free adsorbate, and is negative for binding. A member that reacted in every start, or in effect in its lowest structure, is missing. Reactions weren't searched for and no barrier was calculated, so a member with no remark on a lower product may be only metastable too. Members can also differ in their cell, as each one's coverage shows, and unlike surfaces in their slab's thickness and in how fully they're ended."], "members": [{"member": "N", "note": "1.1 per nm²; N bonded to the surface's N at 1.39 Å, with 3 Al–N bonds of the slab opened, reaching below the outermost atoms; its class is unchecked against measurements", "r²SCAN+rVV10": -1.86, "rev-vdW-DF2": -2.22, "RPBE-D3": -2.02, "HSE06-D3": -1.91, "ωB97M-V": -1.78}, {"member": "NH2", "note": "1.1 per nm²; hydrogen-bonded; its class is unchecked against measurements", "r²SCAN+rVV10": -0.58, "rev-vdW-DF2": -0.53, "RPBE-D3": -0.5, "HSE06-D3": -0.56, "ωB97M-V": -0.58}, {"member": "NH3", "note": "1.1 per nm²; hydrogen-bonded; its class is unchecked against measurements", "r²SCAN+rVV10": -0.67, "rev-vdW-DF2": -0.61, "RPBE-D3": -0.61, "HSE06-D3": -0.66, "ωB97M-V": -0.65}], "agreement": {"margin": 0.05, "all methods": {"on_each_member's_sign": {"agree": 3, "disagree": 0}, "on_each_pair's_order": {"agree": 3, "disagree": 0}}, "rev-vdW-DF2 against r²SCAN+rVV10": {"on_each_member's_sign": {"agree": 3, "disagree": 0}, "on_each_pair's_order": {"agree": 3, "disagree": 0}, "mean_difference": -0.0833, "mean_absolute_difference_as_percent_of_the_mean_size": 15.1, "mean_absolute_difference_in_changes_between_members_as_percent_of_their_mean_size": 32.8}, "RPBE-D3 against r²SCAN+rVV10": {"on_each_member's_sign": {"agree": 3, "disagree": 0}, "on_each_pair's_order": {"agree": 3, "disagree": 0}, "mean_difference": -0.00667, "mean_absolute_difference_as_percent_of_the_mean_size": 9.6, "mean_absolute_difference_in_changes_between_members_as_percent_of_their_mean_size": 18.7}, "HSE06-D3 against r²SCAN+rVV10": {"on_each_member's_sign": {"agree": 3, "disagree": 0}, "on_each_pair's_order": {"agree": 3, "disagree": 0}, "mean_difference": -0.00667, "mean_absolute_difference_as_percent_of_the_mean_size": 2.6, "mean_absolute_difference_in_changes_between_members_as_percent_of_their_mean_size": 5.5}, "ωB97M-V against r²SCAN+rVV10": {"on_each_member's_sign": {"agree": 3, "disagree": 0}, "on_each_pair's_order": {"agree": 3, "disagree": 0}, "mean_difference": 0.0333, "mean_absolute_difference_as_percent_of_the_mean_size": 3.2, "mean_absolute_difference_in_changes_between_members_as_percent_of_their_mean_size": 6.3}}}]}